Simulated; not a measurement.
{"series": "Adsorption of compounds of W on W(110), with half a layer of O in threefold hollows (2×1)", "what_changes": "the ligands", "about": "These values are gathered from the members' own records, and the series may have further members that aren't given here. A pair of members is compared in the methods that have both. The methods disagree on it if two put it in opposite orders, each by more than any stated margin, and it's otherwise too close to tell if one is within that margin. Signs are counted likewise. A percentage is null where the mean size is within the margin. Agreement between methods doesn't show that they're right.", "quantities": [{"quantity": "adsorption energy, in eV", "methods_and_checks": ["Plane-wave PAW DFT, with one adsorbate in a periodic slab's cell. A learned potential proposed the poses, r²SCAN+rVV10 relaxed the best, and the other functionals took its lowest structure, which they relaxed again on metals and left as it was elsewhere, so another form may be lower in them. Each value is for the lowest structure found in which the adsorbate stays whole, counted from the clean slab and the free adsorbate, and is negative for binding. A member that reacted in every start, or in effect in its lowest structure, is missing. Reactions weren't searched for and no barrier was calculated, so a member with no remark on a lower product may be only metastable too. Members can also differ in their cell, as each one's coverage shows, and unlike surfaces in their slab's thickness and in how fully they're ended."], "members": [{"member": "WCl5", "note": "0.9 per nm²; W bonded to the surface's O at 2.05 Å, with 1 W–Cl bond much stretched; the search also met a lower product of a reaction, at -3.51 eV in r²SCAN+rVV10; its class is unchecked against measurements; its own record has a doubt", "r²SCAN+rVV10": -2.23}, {"member": "WF6", "note": "0.9 per nm²; F bonded to the surface's W at 2.23 Å; its class is unchecked against measurements", "r²SCAN+rVV10": -0.76, "rev-vdW-DF2": -0.39, "vdW-DF2": -0.54}, {"member": "W(CO)6", "note": "0.9 per nm²; C bonded to the surface's W at 2.10 Å, with 2 W–O bonds of the slab opened; its class is unchecked against measurements", "r²SCAN+rVV10": -1.43, "rev-vdW-DF2": -1.02, "vdW-DF2": 1.23}, {"member": "W(NtBu)2(NMe2)2", "note": "0.6 per nm²; W bonded to the surface's O at 2.25 Å; its class is unchecked against measurements", "r²SCAN+rVV10": -2.18, "rev-vdW-DF2": -1.68, "vdW-DF2": -1.03}], "agreement": {"margin": 0.05, "all methods": {"on_each_member's_sign": {"agree": 2, "disagree": 1}, "on_each_pair's_order": {"agree": 2, "disagree": 1}}, "rev-vdW-DF2 against r²SCAN+rVV10": {"on_each_member's_sign": {"agree": 3, "disagree": 0}, "on_each_pair's_order": {"agree": 3, "disagree": 0}, "mean_difference": 0.427, "mean_absolute_difference_as_percent_of_the_mean_size": 29.3, "mean_absolute_difference_in_changes_between_members_as_percent_of_their_mean_size": 9.2}, "vdW-DF2 against r²SCAN+rVV10": {"on_each_member's_sign": {"agree": 2, "disagree": 1}, "on_each_pair's_order": {"agree": 2, "disagree": 1}, "mean_difference": 1.34, "mean_absolute_difference_as_percent_of_the_mean_size": 92.2, "mean_absolute_difference_in_changes_between_members_as_percent_of_their_mean_size": 171.8}}}]}